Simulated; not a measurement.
{"formula": "Gd5As2O10Br", "space_group": "C2/m", "property": "magnetic ordering temperature, exchange couplings and magnons", "method": {"name": "r²SCAN fit to collinear orders' energies, with a classical Monte Carlo", "program": "The DFT code and UppASD 6.0.2", "known_error": "Our tests had too few crystals with such spins to give its error."}, "notes": ["The couplings are from the energies of collinear orders, with the relaxed crystal held. 24 runs were made, in cells of up to 36 atoms. The k-meshes have 24 to 45 points.", "The magnons are from linear spin-wave theory without anisotropy.", "The Curie–Weiss temperature is much rougher than an ordering temperature, and can have the wrong sign where couplings compete.", "A coupling's neighbours are the number of such pairs that an atom of its first site has, on average.", "With the same couplings, quantum spins S would have mean-field and Curie–Weiss temperatures (S + 1)/S times as large as these classical ones.", "The model leaves out the spins' dipolar energy, which matters where they order at a few kelvin.", "An element's sites are numbered as they come in the structure.", "The remaining notes are on the crystal's structure and ground state.", "The gap in r²SCAN is typically 20 to 30% too narrow, by our tests.", "r²SCAN can choose the wrong magnetic order, or give one to a crystal that really has none."], "values": {"neel_temperature_K": 5.5, "mean_field_temperature_K": 11, "curie_weiss_temperature_K": -16, "model_keeps_the_order": true, "magnon_bandwidth_meV": 0.95, "fastest_magnon_speed_km_per_s": 0.24, "slowest_magnon_speed_km_per_s": 0.17, "mean_spins_with_what_they_induce_μB": {"Gd1": 7.0, "Gd2": 7.0, "Gd3": 7.0}, "chief_couplings": [{"pair": "Gd2–Gd3", "distance_Å": 3.58, "neighbours": 1, "spins": "opposed", "J_meV": -1.17}, {"pair": "Gd2–Gd3", "distance_Å": 3.87, "neighbours": 1, "spins": "opposed", "J_meV": -0.22}, {"pair": "Gd2–Gd3", "distance_Å": 3.96, "neighbours": 2, "spins": "parallel", "J_meV": -0.22}, {"pair": "Gd2–Gd3", "distance_Å": 5.52, "neighbours": 2, "spins": "opposed", "J_meV": 0.01}, {"pair": "Gd2–Gd2", "distance_Å": 3.59, "neighbours": 2, "spins": "opposed", "J_meV": -1.11}, {"pair": "Gd2–Gd2", "distance_Å": 6.86, "neighbours": 1, "spins": "opposed", "J_meV": 0.02}, {"pair": "Gd1–Gd2", "distance_Å": 3.73, "neighbours": 2, "spins": "opposed", "J_meV": -0.77}, {"pair": "Gd1–Gd2", "distance_Å": 3.88, "neighbours": 4, "spins": "parallel", "J_meV": -0.22}, {"pair": "Gd3–Gd3", "distance_Å": 3.74, "neighbours": 1, "spins": "opposed", "J_meV": -0.7}, {"pair": "Gd3–Gd3", "distance_Å": 5.17, "neighbours": 1, "spins": "parallel", "J_meV": -0.06}, {"pair": "Gd3–Gd3", "distance_Å": 5.6, "neighbours": 2, "spins": "parallel", "J_meV": -0.01}, {"pair": "Gd3–Gd3", "distance_Å": 6.73, "neighbours": 2, "spins": "opposed", "J_meV": 0.02}, {"pair": "Gd1–Gd3", "distance_Å": 3.81, "neighbours": 4, "spins": "opposed", "J_meV": -0.37}, {"pair": "Gd1–Gd1", "distance_Å": 5.6, "neighbours": 2, "spins": "parallel", "J_meV": 0.02}]}, "structure": {"cell": {"a": 12.191, "b": 5.601, "c": 8.902, "beta": 116.11}, "sites": [["Gd", "2a", 0, 0, 0], ["Gd", "4i", 0.2554, 0, 0.877], ["Gd", "4i", 0.4995, 0, 0.7095], ["As", "4i", 0.217, 0, 0.3907], ["O", "4i", 0.3637, 0, 0.4002], ["O", "8j", 0.1197, 0.2533, 0.9135], ["O", "8j", 0.1424, 0.2362, 0.2427], ["Br", "2c", 0, 0, 0.5]], "relaxed_in": "r²SCAN", "starting_structure": "a guess, made by putting other elements into another crystal's structure, and relaxing or resizing it with learned potentials"}, "ground_state": {"method": "r²SCAN", "program": "dft", "energy_above_hull_meV_per_atom": 0, "magnetic_order": "antiferromagnetic"}, "notes_on_the_results": {"notes": ["They are fitted to E = −Σ J e·e over pairs of unit vectors, so a positive J favours parallel spins. There are 16 couplings, out to 6.9 Å, which take in those of longer bonds. Of the couplings, 2 are too small to tell from none, and taken as none. The fit has no separate term for 12 bonds within that reach, the shortest at 5.60 Å, so their couplings are either missing or taken in by others. The fit misses the energies by 0.00 meV per spin, where those energies span 3.4 meV per spin.", "All of one atom's couplings add up to: Gd1 +2.18, Gd2 +3.46, Gd3 +2.23 meV. In such a sum each counts as positive where it favours this order. In the model, parallel spins lie 3.4 meV per spin above this order, with the structure held.", "In the model this order is stable against every small turn, so no spiral, canting or other order lies lower."]}, "run_times": {"this_property": ["r²SCAN single point, 17 runs (36 atoms, spin-polarised): from 8 s (25 k-points) to 31 s (24 k-points) on 16 vCPUs, summing to 4.2 min.", "r²SCAN single point, 7 runs (18 atoms, 45 k-points, spin-polarised): 26 to 41 s each on 4 vCPUs (Intel Xeon), summing to 3.9 min.", "UppASD, classical Heisenberg Monte Carlo temperature scan with the model's ground state and spin waves (10 spins and 64 couplings per cell, supercells of some thousands of spins): 16 s on 16 vCPUs (Intel Xeon).", "Together these used 86 vCPU-minutes."]}}